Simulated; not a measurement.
{"subject": "Diffusion of the Si vacancy along the coincidence interface of tetragonal MoSi2(110) with Ta-terminated WC-type TaN(0001)", "series": ["Vacancies, alone or with a guest, diffusing along the coincidence interface of tetragonal MoSi2(110) with Ta-terminated WC-type TaN(0001), in which the moving element changes", "Diffusion of the Si vacancy along interfaces of MoSi2 (C11b), in which the liner or cap changes"], "method": "Plane-wave PAW r²SCAN, at a cutoff of 510 eV, with no spin–orbit coupling, zero-point energy, tunnelling or entropy. The periodic cell has 135 sites and one defect, 9.0 Å from its images. Its size is fixed, as are the atoms at its second interface, 13.6 Å away through the MoSi2 and 11.1 Å on the other side. The perfect crystal's cell has 81 sites, and meshes that are about as dense. The perfect crystal's lowest form was also relaxed in r²SCAN in a cell of 432 sites. That changes its lowest energy by -0.51 eV in r²SCAN, -0.42 eV in PBEsol and -0.42 eV in RPBE, and the segregation energies count from there. The perfect crystal's barriers are still the smaller cell's. A learned potential proposed the defect's forms and the hops between them, some of several atoms at once, from 4.5 Å into the MoSi2, where heights are negative, to 1.0 Å beyond the interface. An optimiser of ours then relaxed on r²SCAN's forces the forms that might be lowest, and the forms and saddles of the lowest routes, aiming at 0.03 eV/Å, on 6 k-points and with a Gaussian smearing of 0.25 eV. Those runs had no spin. Each relaxed hop was traced from end to end, in steps that move no atom by more than about 1 Å, so a short one may have no points but its ends and its top. No frequencies were calculated. Each energy is a single point on 34 k-points, with a search for lower electronic states, extrapolated from a smearing of 0.15 eV. There the program solves a few k-points and interpolates to the rest, and the search's trials take a coarser mesh. The other methods are such single points on r²SCAN's deciding structures, on 34 k-points, scaled to their own volume of MoSi2: PBEsol (480 eV, lengths × 0.9978) and RPBE (480 eV, lengths × 1.0101). Lengths, charges and moments are r²SCAN's. A route is a chain of hops that carries the defect on without end, at least partly along the named direction, and its migration barrier is its highest point over that defect's lowest form. Either element could hop into the vacancy, making antisites near it (up to three in the search's starts), so the defect is any such group that lacks one Si atom, and it travels whole. Routes that need a second vacancy are left out. The clean interface has the crystal's composition, and a strongly bound defect may mean that a real one doesn't. Each migration barrier counts from the lowest state in its own cell, so where the interface binds the mover it can have a higher one than the crystal and still carry more.", "known_errors": "In random cases without a gap, a second search, twice as hard and on another potential, changed the easiest direction's value by 0.03 eV on average (2% of the mean value), and by over 0.1 eV in 4 of 32, and the other direction's by 0.02 eV on average (1% of the mean value), and by over 0.1 eV in 3 of 32. In tests, mostly of metals' grain boundaries, a new search in a cell of about twice the area changed the easiest direction's value by 0.15 eV on average (8% of the mean value), and by over 0.1 eV in 7 of 12, and the other direction's by 0.13 eV on average (6% of the mean value), and by over 0.1 eV in 3 of 11. One ordered boundary or interface at 0 K isn't a real one, which is more disordered and has many routes. In MoSi2 and WSi2 a defect's energy can converge slowly with the cell's size. So a weak binding's sign may differ at a lower coverage. ", "lab_check": "This sort missed its lab check, of activation energies along wires' interfaces. Differences between liners or caps were off by 0.39 eV, or 128% of their measured size. Real liners and caps are often amorphous, and ours are crystals.", "clean_interface": {"method": "r²SCAN", "surface_cells_of_wire_and_partner": [4, 9], "angle_between_their_shortest_lattice_vectors_deg": 0.1, "wire_strain_percent": 0, "partner_principal_strains_percent": [2.8, 2.5], "wire_thickness_A": 13.6, "partner_thickness_A": 11.0, "wire_atoms_in_a_full_layer": 12, "wire_atoms_added_at_the_interface": 0, "wires_outer_layers": [{"atoms": 12, "spacing_from_the_partners_first_layer_A": 2.36}], "pairs_across_the_interface": {"Mo-N": {"shortest_A": 3.85}, "Mo-Ta": {"shortest_A": 2.56, "within_3.89_A": {"pairs_per_nm2": 24.0, "mean_A": 3.26}}, "Si-N": {"shortest_A": 3.72}, "Si-Ta": {"shortest_A": 2.53, "within_3.37_A": {"pairs_per_nm2": 25.4, "mean_A": 2.82}}}, "work_of_separation_J_m2": 4.58, "work_of_parting_one_layer_within_the_wire_J_m2": 3.77, "found_by": "learned potentials' searches over translations and the number of the wire's formula units, with the lowest forms relaxed in r²SCAN. The orientation and termination were chosen, and the interface was kept sharp."}, "in_the_perfect_crystal": [{"defect": "the Si vacancy", "searched": {"PET-MAD": {"starts": 283, "forms": 243, "paths": 24}, "r²SCAN": {"forms": 8, "paths": 1}}, "forms": [{"form": "A", "emptiest_Si_site_before_it_was_emptied": {"neighbours_A": {"Si": [2.58, 2.63, 2.63, 2.63, 2.63, 3.2, 3.2, 3.2, 3.2], "Mo": [2.6, 2.6, 2.6, 2.6, 2.62]}, "next_atom_beyond_those_A": 4.11, "Voronoi_volume_A3": 13.4}, "nearest_atom_to_that_site_now_A": 2.46, "over_the_lowest_form_eV": {"r²SCAN": 0.0}}, {"form": "B", "antisites": ["Mo on Si, 2.6 Å from the empty site"], "element_of_the_empty_site": "Mo", "emptiest_Mo_site_before_it_was_emptied": {"neighbours_A": {"Si": [2.6, 2.6, 2.6, 2.6, 2.6, 2.6, 2.6, 2.6, 2.62, 2.62], "Mo": [3.2, 3.2, 3.2, 3.2]}, "next_atom_beyond_those_A": 4.14, "Voronoi_volume_A3": 13.3}, "nearest_atom_to_that_site_now_A": 2.0, "over_the_lowest_form_eV": {"r²SCAN": 3.05}}, {"form": "C", "antisites": ["Si on Mo, 2.6 Å from the empty site"], "atoms_between_sites": ["Mo"], "element_of_the_empty_site": "Si", "emptiest_Si_site_before_it_was_emptied": {"neighbours_A": {"Si": [2.58, 2.63, 2.63, 2.63, 2.63, 3.2, 3.2, 3.2, 3.2], "Mo": [2.6, 2.6, 2.6, 2.6, 2.62]}, "next_atom_beyond_those_A": 4.11, "Voronoi_volume_A3": 13.4}, "nearest_atom_to_that_site_now_A": 1.92, "host_atoms_well_off_their_sites": 1, "over_the_lowest_form_eV": {"r²SCAN": 3.39}}, {"form": "D", "antisites": ["Si on Mo, 2.6 Å from the empty site"], "atoms_between_sites": ["Mo"], "element_of_the_empty_site": "Si", "emptiest_Si_site_before_it_was_emptied": {"neighbours_A": {"Si": [2.58, 2.63, 2.63, 2.63, 2.63, 3.2, 3.2, 3.2, 3.2], "Mo": [2.6, 2.6, 2.6, 2.6, 2.62]}, "next_atom_beyond_those_A": 4.11, "Voronoi_volume_A3": 13.4}, "nearest_atom_to_that_site_now_A": 1.8, "host_atoms_well_off_their_sites": 1, "over_the_lowest_form_eV": {"r²SCAN": 4.11}}, {"form": "E", "antisites": ["Si on Mo, 2.6 Å from the empty site"], "atoms_between_sites": ["Mo"], "element_of_the_empty_site": "Si", "emptiest_Si_site_before_it_was_emptied": {"neighbours_A": {"Si": [2.58, 2.63, 2.63, 2.63, 2.63, 3.2, 3.2, 3.2, 3.2], "Mo": [2.6, 2.6, 2.6, 2.6, 2.62]}, "next_atom_beyond_those_A": 4.11, "Voronoi_volume_A3": 13.4}, "nearest_atom_to_that_site_now_A": 1.94, "over_the_lowest_form_eV": {"r²SCAN": 4.12}}, {"form": "F", "antisites": ["Si on Mo, 2.6 Å from the empty site"], "atoms_between_sites": ["Mo"], "element_of_the_empty_site": "Si", "emptiest_Si_site_before_it_was_emptied": {"neighbours_A": {"Si": [2.58, 2.63, 2.63, 2.63, 2.63, 3.2, 3.2, 3.2, 3.2], "Mo": [2.6, 2.6, 2.6, 2.6, 2.62]}, "next_atom_beyond_those_A": 4.11, "Voronoi_volume_A3": 13.4}, "nearest_atom_to_that_site_now_A": 2.16, "over_the_lowest_form_eV": {"r²SCAN": 4.24}}, {"form": "G", "antisites": ["Mo on Si, 3.2 Å from the empty site", "Si on Mo, 2.6 Å from the empty site"], "element_of_the_empty_site": "Si", "emptiest_Si_site_before_it_was_emptied": {"neighbours_A": {"Si": [2.58, 2.63, 2.63, 2.63, 2.63, 3.2, 3.2, 3.2, 3.2], "Mo": [2.6, 2.6, 2.6, 2.6, 2.62]}, "next_atom_beyond_those_A": 4.11, "Voronoi_volume_A3": 13.4}, "nearest_atom_to_that_site_now_A": 2.49, "over_the_lowest_form_eV": {"r²SCAN": 4.43}}], "main_hops": [{"hop": 1, "between_forms": ["A", "A"], "atoms_that_move_A": [["Si", 2.36]], "Si_at_the_top": {"neighbours_A": {"Mo": [2.36, 2.36], "Si": [2.53, 2.53, 2.66, 2.66]}, "next_atom_beyond_those_A": 3.14, "Voronoi_volume_A3": 16.4, "Bader_charge_e": 0.08}, "top_over_its_two_ends_eV": {"r²SCAN": [0.58, 0.58]}, "top_over_the_lowest_form_eV": {"r²SCAN": 0.58}}], "lowest_route_in_any_direction": {"hops_in_a_repeat": 2, "repeat_A": 3.2, "highest_hop": 1, "migration_barrier_eV": {"r²SCAN": 0.58, "PBEsol": 0.59, "RPBE": 0.53}}}], "at_the_interface": [{"defect": "the Si vacancy", "searched": {"PET-MAD": {"starts": 800, "forms": 265, "paths": 112}, "r²SCAN": {"forms": 7, "paths": 6, "further_tops_looked_at": 4}}, "forms": [{"form": "A", "emptiest_Si_site_before_it_was_emptied": {"height_A": -1.43, "neighbours_A": {"Mo": [2.44, 2.54, 2.57, 2.72], "Si": [2.45, 2.57, 2.58, 2.67, 3.0, 3.06], "Ta": [2.53]}, "next_atom_beyond_those_A": 3.82, "Voronoi_volume_A3": 13.2}, "nearest_atom_to_that_site_now_A": 2.05, "over_the_lowest_form_eV": {"r²SCAN": 0.0}}, {"form": "B", "emptiest_Si_site_before_it_was_emptied": {"height_A": -1.43, "neighbours_A": {"Mo": [2.44, 2.58, 2.62, 2.69], "Si": [2.45, 2.52, 2.58, 2.65, 3.02, 3.04], "Ta": [2.53]}, "next_atom_beyond_those_A": 3.84, "Voronoi_volume_A3": 13.2}, "nearest_atom_to_that_site_now_A": 2.26, "over_the_lowest_form_eV": {"r²SCAN": 0.04}}, {"form": "C", "emptiest_Si_site_before_it_was_emptied": {"height_A": -0.98, "neighbours_A": {"Si": [2.5, 2.54, 2.67, 2.8], "Mo": [2.63, 2.65, 2.7, 2.76], "Ta": [2.71, 2.73]}, "next_atom_beyond_those_A": 3.1, "Voronoi_volume_A3": 14.4}, "nearest_atom_to_that_site_now_A": 2.35, "over_the_lowest_form_eV": {"r²SCAN": 0.58}}, {"form": "D", "emptiest_Si_site_before_it_was_emptied": {"height_A": -3.51, "neighbours_A": {"Si": [2.45, 2.54, 2.6, 2.63, 2.64], "Mo": [2.56, 2.59, 2.61, 2.63, 2.66]}, "next_atom_beyond_those_A": 3.15, "Voronoi_volume_A3": 13.1}, "nearest_atom_to_that_site_now_A": 2.09, "over_the_lowest_form_eV": {"r²SCAN": 0.79}}, {"form": "E", "emptiest_Si_site_before_it_was_emptied": {"height_A": -3.51, "neighbours_A": {"Si": [2.45, 2.54, 2.6, 2.62, 2.64], "Mo": [2.56, 2.59, 2.6, 2.61, 2.64]}, "next_atom_beyond_those_A": 3.15, "Voronoi_volume_A3": 13.0}, "nearest_atom_to_that_site_now_A": 2.13, "over_the_lowest_form_eV": {"r²SCAN": 0.86}}, {"form": "F", "emptiest_Si_site_before_it_was_emptied": {"height_A": -1.09, "neighbours_A": {"Si": [2.54, 2.65, 2.67, 2.7], "Mo": [2.57, 2.65, 2.69, 2.7], "Ta": [2.65, 2.87]}, "next_atom_beyond_those_A": 3.21, "Voronoi_volume_A3": 14.5}, "nearest_atom_to_that_site_now_A": 2.38, "over_the_lowest_form_eV": {"r²SCAN": 0.86}}, {"form": "G", "emptiest_Si_site_before_it_was_emptied": {"height_A": -1.11, "neighbours_A": {"Mo": [2.54, 2.6, 2.63, 2.65], "Si": [2.57, 2.69, 2.69, 2.78, 3.21, 3.29], "Ta": [2.67, 2.84, 3.23]}, "next_atom_beyond_those_A": 3.78, "Voronoi_volume_A3": 14.4}, "nearest_atom_to_that_site_now_A": 2.3, "over_the_lowest_form_eV": {"r²SCAN": 1.05}}], "main_hops": [{"hop": 1, "between_forms": ["C", "A"], "atoms_that_move_A": [["Si", 1.75]], "Si_at_the_top": {"height_A": -1.44, "neighbours_A": {"Si": [2.39, 2.7, 2.72, 2.77], "Mo": [2.46, 2.5, 2.53], "Ta": [2.55]}, "next_atom_beyond_those_A": 3.11, "Voronoi_volume_A3": 15.5, "Bader_charge_e": -0.25}, "top": "Its higher end, as no barrier was found between the two.", "top_over_its_two_ends_eV": {"r²SCAN": [0.0, 0.58]}, "top_over_the_lowest_form_eV": {"r²SCAN": 0.58}}, {"hop": 2, "between_forms": ["B", "F"], "atoms_that_move_A": [["Si", 2.15]], "Si_at_the_top": {"height_A": -1.27, "neighbours_A": {"Mo": [2.39, 2.46, 2.49], "Ta": [2.48], "Si": [2.72, 2.77, 2.83]}, "next_atom_beyond_those_A": 3.14, "Voronoi_volume_A3": 16.1, "Bader_charge_e": -0.29}, "top_over_its_two_ends_eV": {"r²SCAN": [0.85, 0.02]}, "top_over_the_lowest_form_eV": {"r²SCAN": 0.89}}, {"hop": 3, "between_forms": ["B", "C"], "atoms_that_move_A": [["Si", 2.33], ["Si", 2.28]], "Si_at_the_top": {"height_A": -0.84, "neighbours_A": {"Mo": [2.42, 2.51, 2.65], "Ta": [2.52, 2.72]}, "next_atom_beyond_those_A": 3.04, "Voronoi_volume_A3": 17.9, "Bader_charge_e": -0.45}, "top_over_its_two_ends_eV": {"r²SCAN": [0.85, 0.31]}, "top_over_the_lowest_form_eV": {"r²SCAN": 0.89}}, {"hop": 4, "between_forms": ["G", "A"], "atoms_that_move_A": [["Si", 2.12]], "Si_at_the_top": {"height_A": -1.26, "neighbours_A": {"Mo": [2.37, 2.42, 2.44], "Ta": [2.46]}, "next_atom_beyond_those_A": 2.83, "Voronoi_volume_A3": 16.4, "Bader_charge_e": -0.26}, "top_over_its_two_ends_eV": {"r²SCAN": [0.12, 1.18]}, "top_over_the_lowest_form_eV": {"r²SCAN": 1.18}}, {"hop": 5, "between_forms": ["C", "F"], "atoms_that_move_A": [["Si", 2.3]], "Si_at_the_top": {"height_A": -0.97, "neighbours_A": {"Mo": [2.39, 2.47], "Ta": [2.59, 2.81], "Si": [2.64, 2.79]}, "next_atom_beyond_those_A": 3.18, "Voronoi_volume_A3": 17.8, "Bader_charge_e": -0.19}, "top_over_its_two_ends_eV": {"r²SCAN": [0.66, 0.38]}, "top_over_the_lowest_form_eV": {"r²SCAN": 1.24}}, {"hop": 6, "between_forms": ["B", "G"], "atoms_that_move_A": [["Si", 2.56], ["Si", 2.25]], "Si_at_the_top": {"height_A": -1.32, "neighbours_A": {"Mo": [2.37, 2.43, 2.93], "Si": [2.5, 2.51], "Ta": [2.74]}, "next_atom_beyond_those_A": 3.08, "Voronoi_volume_A3": 17.5, "Bader_charge_e": -0.12}, "top_over_its_two_ends_eV": {"r²SCAN": [1.42, 0.4]}, "top_over_the_lowest_form_eV": {"r²SCAN": 1.45}}], "lowest_route_along_[-111]": {"hops_in_a_repeat": 3, "repeat_A": {"[-111]": 9.03, "the normal to [-111]": 0.0}, "highest_hop": 5, "migration_barrier_eV": {"r²SCAN": 1.24, "PBEsol": 1.22, "RPBE": 1.1}}, "lowest_route_along_the_normal_to_[-111]": {"hops_in_a_repeat": 4, "repeat_A": {"[-111]": 4.5, "the normal to [-111]": 7.84}, "highest_hop": 6, "migration_barrier_eV": {"r²SCAN": 1.45, "PBEsol": 1.47, "RPBE": 1.34}}}], "result": {"in the perfect crystal": {"migration_barrier_eV": {"r²SCAN": 0.58, "PBEsol": 0.59, "RPBE": 0.53}}, "along [-111]": {"migration_barrier_eV": {"r²SCAN": 1.24, "PBEsol": 1.22, "RPBE": 1.1}}, "along the normal to [-111]": {"migration_barrier_eV": {"r²SCAN": 1.45, "PBEsol": 1.47, "RPBE": 1.34}}, "segregation_energy_eV_negative_if_bound": {"r²SCAN": -1.43, "PBEsol": -1.38, "RPBE": -1.3}, "easiest_top_over_the_lowest_state_in_the_perfect_crystal_eV": {"r²SCAN": -0.19, "PBEsol": -0.16, "RPBE": -0.2}, "easiest_direction_less_the_perfect_crystal_eV": {"r²SCAN": 0.66, "PBEsol": 0.64, "RPBE": 0.57}, "agreement": "The methods agree on the sign. In r²SCAN, PBEsol and RPBE the migration barrier is higher along the interface. They span 0.09 eV, or 14% of the largest.", "with_the_segregation_energy_counted": {"about": "That difference plus the segregation energy is the change in the activation energy of the flux that this defect carries, while it's dilute and in equilibrium with the perfect crystal. A strongly bound one soon fills its sites, and then gains less. Another defect may carry more.", "easiest_direction_less_the_perfect_crystal_eV": {"r²SCAN": -0.77, "PBEsol": -0.75, "RPBE": -0.73}, "agreement": "The methods agree on the sign. In r²SCAN, PBEsol and RPBE that flux has a lower activation energy along the interface. They span 0.04 eV, or 5% of the largest."}, "log10_rates": {"about": "The common logarithm of (kT/h) exp(−E/kT), per second, with that migration barrier as E. The prefactor is assumed, and entropies and correlation are left out, so it may be off by a few powers of ten. It's for a defect that is already there.", "at_100_C": {"easiest direction": {"r²SCAN": -3.9, "PBEsol": -3.6, "RPBE": -2.0, "spread": 1.9}, "perfect crystal": {"r²SCAN": 5.1, "PBEsol": 4.9, "RPBE": 5.7, "spread": 0.8}}, "at_400_C": {"easiest direction": {"r²SCAN": 3.9, "PBEsol": 4.0, "RPBE": 4.9, "spread": 1.0}, "perfect crystal": {"r²SCAN": 8.8, "PBEsol": 8.7, "RPBE": 9.2, "spread": 0.5}}}}, "structures": {"of": "the Si vacancy, at the interface, relaxed in r²SCAN", "cell_A": [[9.0347, 0.0, 0.0], [4.4959, 7.8367, 0.0], [-0.1181, 0.2051, 24.6637]], "interface_at_z_A": 12.33, "symbols": "Mo Mo Mo Mo N N N N N N N N N Ta Ta Ta Ta Ta Ta Ta Ta Ta Si Si Si Si Si Si Si Si Mo Mo Mo Mo Mo Mo Mo Mo Mo Mo Mo Mo Mo Mo Mo Mo Mo Mo Mo Mo Ta Ta Ta Ta Ta Ta Ta Ta Ta N N N N N N N N N Ta Ta Ta Ta Ta Ta Ta Ta Ta N N N N N N N N N Ta Ta Ta Ta Ta Ta Ta Ta Ta Si Si Si Si Si Si Si Si Si Si Si Si Si Si Si Si Si Si Si Si Si Si Si Si Si Si Si Si Si Si Si Si Si Si Si Si Si Si Si", "lowest_form_A": [[8.52, 0.36, 24.51], [4.01, 0.33, 24.52], [10.94, 4.19, 24.5], [6.29, 4.3, 24.5], [7.55, 7.9, 20.69], [6.04, 5.26, 20.69], [4.55, 2.67, 20.67], [4.52, 7.89, 20.7], [3.02, 5.26, 20.65], [1.53, 2.68, 20.65], [10.58, 7.89, 20.66], [9.0, 5.3, 20.58], [7.56, 2.65, 20.66], [9.07, 7.04, 22.06], [7.54, 4.37, 22.05], [6.1, 1.79, 22.21], [6.05, 6.99, 22.22], [4.49, 4.33, 22.14], [3.07, 1.87, 22.11], [12.07, 6.96, 22.11], [10.45, 4.49, 22.0], [9.12, 1.79, 22.11], [1.76, 1.58, 24.41], [8.51, 3.01, 24.38], [6.4, 1.42, 0.06], [4.11, 2.88, 24.4], [4.08, 5.66, 24.41], [10.72, 6.9, 24.38], [8.62, 5.54, 24.27], [6.46, 6.65, 0.06], [5.27, 5.99, 2.1], [9.81, 5.98, 2.06], [3.04, 2.06, 2.09], [7.56, 2.09, 2.1], [6.42, 4.01, 4.36], [10.93, 4.01, 4.35], [4.17, 0.08, 4.37], [8.68, 0.09, 4.36], [7.56, 2.02, 6.63], [3.03, 2.03, 6.63], [9.79, 5.95, 6.63], [5.28, 5.96, 6.62], [8.71, 0.06, 8.87], [4.15, 0.06, 8.94], [10.92, 3.97, 8.92], [6.39, 3.95, 8.85], [5.24, 5.93, 11.15], [9.89, 5.94, 11.14], [3.03, 2.09, 11.16], [7.56, 1.9, 11.16], [9.08, 7.1, 13.53], [7.55, 4.47, 13.29], [6.02, 1.85, 13.5], [6.04, 7.12, 13.5], [4.48, 4.44, 13.48], [3.06, 1.8, 13.68], [12.08, 7.1, 13.42], [10.63, 4.44, 13.51], [9.1, 1.86, 13.49], [7.55, 7.89, 15.02], [6.05, 5.33, 14.88], [4.56, 2.72, 15.0], [4.54, 7.94, 14.95], [3.04, 5.32, 14.95], [1.53, 2.72, 14.99], [10.56, 7.95, 14.95], [9.06, 5.32, 14.9], [7.56, 2.71, 14.88], [9.06, 7.04, 16.38], [7.55, 4.44, 16.3], [6.06, 1.83, 16.37], [6.04, 7.04, 16.38], [4.55, 4.44, 16.36], [3.05, 1.82, 16.42], [12.07, 7.06, 16.35], [10.56, 4.44, 16.36], [9.06, 1.83, 16.37], [7.54, 7.9, 17.83], [6.05, 5.3, 17.8], [4.56, 2.69, 17.83], [4.53, 7.91, 17.81], [3.04, 5.31, 17.79], [1.53, 2.69, 17.81], [10.56, 7.92, 17.8], [9.04, 5.3, 17.77], [7.56, 2.69, 17.79], [9.04, 7.04, 19.23], [7.54, 4.42, 19.2], [6.06, 1.8, 19.26], [6.04, 7.03, 19.27], [4.54, 4.42, 19.25], [3.04, 1.8, 19.26], [12.06, 7.03, 19.24], [10.55, 4.42, 19.21], [9.07, 1.8, 19.24], [7.56, 7.3, 2.16], [0.77, 0.77, 2.09], [12.05, 7.3, 2.09], [5.27, 0.75, 2.16], [5.29, 3.39, 2.09], [3.03, 4.67, 2.07], [9.83, 3.38, 2.04], [7.55, 4.68, 2.09], [8.69, 5.32, 4.36], [6.39, 6.61, 4.39], [4.16, 5.32, 4.39], [10.91, 6.61, 4.36], [6.44, 1.41, 4.39], [4.14, 2.7, 4.38], [1.92, 1.41, 4.37], [8.68, 2.7, 4.39], [9.82, 3.34, 6.67], [7.53, 4.64, 6.64], [5.3, 3.34, 6.68], [3.01, 4.62, 6.65], [12.07, 7.26, 6.62], [5.27, 0.72, 6.67], [7.54, 7.26, 6.67], [0.78, 0.72, 6.64], [1.92, 1.37, 8.96], [8.65, 2.68, 8.96], [6.43, 1.36, 8.92], [4.17, 2.68, 8.98], [4.16, 5.28, 8.9], [10.89, 6.56, 8.85], [8.65, 5.26, 8.98], [6.41, 6.55, 8.95], [7.59, 6.76, 11.26], [0.82, 0.66, 11.2], [12.04, 7.21, 10.9], [5.24, 0.66, 11.22], [5.59, 3.43, 11.26], [3.02, 4.63, 11.2], [9.55, 3.46, 11.23]], "top_of_the_easiest_route_A": [[8.52, 0.36, 24.51], [4.01, 0.33, 24.52], [10.94, 4.19, 24.5], [6.29, 4.3, 24.5], [7.55, 7.9, 20.69], [6.04, 5.26, 20.69], [4.55, 2.67, 20.67], [4.52, 7.89, 20.7], [3.02, 5.26, 20.65], [1.53, 2.68, 20.65], [10.58, 7.89, 20.66], [9.0, 5.3, 20.58], [7.56, 2.65, 20.66], [9.07, 7.04, 22.06], [7.54, 4.37, 22.05], [6.1, 1.79, 22.21], [6.05, 6.99, 22.22], [4.49, 4.33, 22.14], [3.07, 1.87, 22.11], [12.07, 6.96, 22.11], [10.45, 4.49, 22.0], [9.12, 1.79, 22.11], [1.76, 1.58, 24.41], [8.51, 3.01, 24.38], [6.4, 1.42, 0.06], [4.11, 2.88, 24.4], [4.08, 5.66, 24.41], [10.72, 6.9, 24.38], [8.62, 5.54, 24.27], [6.46, 6.65, 0.06], [5.28, 6.02, 2.1], [9.82, 6.01, 2.05], [3.05, 2.09, 2.08], [7.57, 2.12, 2.08], [6.43, 4.07, 4.34], [10.95, 4.07, 4.34], [4.18, 0.14, 4.36], [8.7, 0.15, 4.34], [7.57, 2.12, 6.6], [3.05, 2.12, 6.61], [9.82, 6.03, 6.6], [5.31, 6.03, 6.61], [8.7, 0.16, 8.82], [4.2, 0.18, 8.86], [10.95, 4.08, 8.87], [6.44, 4.08, 8.86], [5.29, 6.0, 11.16], [9.85, 5.95, 11.13], [3.16, 2.38, 11.15], [7.52, 2.09, 11.14], [9.04, 7.02, 13.54], [7.53, 4.42, 13.4], [5.97, 1.83, 13.48], [6.0, 6.98, 13.61], [4.43, 4.4, 13.5], [3.01, 1.65, 13.6], [12.05, 7.02, 13.43], [10.61, 4.39, 13.51], [9.06, 1.8, 13.45], [7.51, 7.84, 15.05], [6.02, 5.25, 14.96], [4.51, 2.65, 14.98], [4.5, 7.88, 14.97], [3.02, 5.26, 14.96], [1.51, 2.65, 14.96], [10.53, 7.89, 14.94], [9.05, 5.27, 14.93], [7.55, 2.64, 14.9], [9.03, 7.0, 16.38], [7.54, 4.39, 16.34], [6.04, 1.78, 16.37], [6.02, 7.0, 16.41], [4.53, 4.39, 16.38], [3.02, 1.78, 16.41], [12.04, 7.02, 16.36], [10.54, 4.39, 16.36], [9.05, 1.78, 16.36], [7.52, 7.88, 17.84], [6.03, 5.26, 17.82], [4.54, 2.65, 17.82], [4.51, 7.88, 17.82], [3.02, 5.28, 17.8], [1.52, 2.66, 17.81], [10.55, 7.89, 17.81], [9.04, 5.27, 17.79], [7.54, 2.65, 17.8], [9.04, 7.02, 19.23], [7.54, 4.4, 19.22], [6.05, 1.79, 19.26], [6.03, 7.01, 19.28], [4.53, 4.4, 19.25], [3.03, 1.79, 19.26], [12.06, 7.01, 19.24], [10.55, 4.4, 19.21], [9.06, 1.79, 19.24], [7.57, 7.34, 2.15], [0.78, 0.8, 2.08], [12.06, 7.33, 2.09], [5.28, 0.78, 2.15], [5.3, 3.42, 2.08], [3.04, 4.71, 2.06], [9.84, 3.41, 2.04], [7.56, 4.72, 2.08], [8.7, 5.38, 4.35], [6.41, 6.67, 4.38], [4.17, 5.38, 4.38], [10.93, 6.67, 4.35], [6.46, 1.47, 4.38], [4.16, 2.76, 4.36], [1.93, 1.47, 4.35], [8.69, 2.76, 4.37], [9.84, 3.42, 6.65], [7.55, 4.72, 6.62], [5.32, 3.43, 6.61], [3.03, 4.72, 6.64], [12.09, 7.35, 6.64], [5.3, 0.8, 6.66], [7.56, 7.35, 6.65], [0.8, 0.81, 6.62], [1.93, 1.49, 8.99], [8.7, 2.74, 8.94], [6.44, 1.46, 8.9], [4.2, 2.78, 8.9], [4.19, 5.4, 8.9], [10.93, 6.68, 8.87], [8.72, 5.42, 8.85], [6.44, 6.73, 8.98], [1.93, 0.34, 11.36], [12.11, 7.41, 10.92], [5.17, 0.64, 11.26], [5.47, 3.44, 11.22], [3.01, 4.89, 11.26], [9.74, 3.34, 11.23], [7.58, 4.87, 10.9]]}, "run_times": ["search for forms and paths on the learned potential PET-MAD (134 atoms): 2,162 s on 16 vCPUs (Intel Xeon).", "r²SCAN relaxations of forms, paths and saddles in the DFT code, 19 runs (80 to 134 atoms): 199 to 4,053 s each on 8 vCPUs (AMD EPYC).", "search for forms and paths on the learned potential PET-MAD, 7 runs (80 to 134 atoms): 3 to 1,062 s each on 8 vCPUs (AMD EPYC, Intel Xeon).", "r²SCAN single point, with a search for lower electronic states, in the DFT code, 13 runs (134 to 135 atoms): 42 to 56 s each on one H200.", "PBEsol stresses of the perfect crystal, for its lattice, in the DFT code (3 atoms): 20 s on 16 vCPUs (AMD EPYC).", "PBEsol single point, with a search for lower electronic states, in the DFT code, 5 runs (134 to 135 atoms): 25 to 34 s each on one H200.", "RPBE stresses of the perfect crystal, for its lattice, in the DFT code (3 atoms): 19 s on 16 vCPUs (AMD EPYC).", "RPBE single point, with a search for lower electronic states, in the DFT code, 4 runs (134 to 432 atoms): 19 to 32 s each on one H100.", "RPBE single point, with a search for lower electronic states, in the DFT code, 3 runs (134 to 135 atoms): 31 to 38 s each on one H200.", "r²SCAN single point, with a search for lower electronic states, in the DFT code, 11 runs (80 to 81 atoms): 231 to 552 s each on 8 vCPUs (AMD EPYC, Intel Xeon).", "PBEsol single point, with a search for lower electronic states, in the DFT code, 5 runs (80 to 81 atoms): 68 to 224 s each on 8 vCPUs (AMD EPYC).", "RPBE single point, with a search for lower electronic states, in the DFT code, 5 runs (80 to 81 atoms): 96 to 201 s each on 8 vCPUs (AMD EPYC).", "r²SCAN relaxation (80 atoms): 115 s on 8 vCPUs (Intel Xeon).", "rev-vdW-DF2 stresses of the perfect crystal, for its lattice, in the DFT code (3 atoms): 36 s on 16 vCPUs (Intel Xeon).", "rev-vdW-DF2 single point, with a search for lower electronic states, in the DFT code, 2 runs (80 to 81 atoms): 86 to 112 s each on 8 vCPUs (AMD EPYC).", "r²SCAN relaxation (431 atoms): 16 s on one H100.", "r²SCAN single point, with a search for lower electronic states, in the DFT code, 2 runs (431 to 432 atoms): 56 to 69 s each on one H100.", "PBEsol single point, with a search for lower electronic states, in the DFT code, 2 runs (431 to 432 atoms): 24 to 35 s each on one H100.", "rev-vdW-DF2 single point, with a search for lower electronic states, in the DFT code, 2 runs (431 to 432 atoms): 22 to 34 s each on one H100."]}